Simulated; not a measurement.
{"property": "nucleation of a metal on a surface: a small cluster, flat against heaped", "metal": "W", "atoms": 2, "substrate": "Ag(111)", "series": ["W clusters on Ag(111), by the number of atoms", "Clusters of 2 atoms on Ag(111), by the metal", "Clusters of 2 W atoms, by the substrate"], "slab": "The slab was cut from the bulk crystal, and its lowest 32 atoms are held. Its cell has 64 atoms.", "method": "Plane-wave PAW DFT, with a dipole correction, a 3×3 k-mesh and 0.15 eV of Gaussian smearing, from which the energies are extrapolated to none. r²SCAN+rVV10 (cutoff 450 eV) chose the structures. RPBE (420 eV) and PBEsol (420 eV) relaxed those again wherever they give a value, with no wider search. Each of these has its own lattice constant. In the DFT code each final energy had a search for lower electronic states with collinear spins, which doesn't try every magnetic order. There is no spin–orbit, zero-point or thermal term, and no vibrations were calculated. The free atom is in each method's lowest state, which needn't be the real atom's.", "search": "The learned potentials PET-MAD-S v1.6.0 and PET-OMat-S v1.0.0 (with D3) relaxed 200 random, grown and altered starts, and any that split or came within 4.3 Å of its periodic image was dropped. r²SCAN+rVV10 at 450 eV on a 2×2 k-mesh shifted off Γ began to relax 4 of their low structures, and went on with 4, of which 1 had the full settings. A potential also chose some of the relaxations' steps, but every structure here ends on DFT's own forces (at most 0.06 eV/Å, or 0.08 in the other relaxed methods).", "definitions": "A cluster is heaped if an atom sits on top of others, or stands over 1.2 Å above one and clearly further from the slab, so an upright one counts. Any other is called flat, and can be tilted, puckered or even three-dimensional. Either may be a saddle. One under which a bond of the slab has parted counts apart, as reacted. Reactions, alloying and defects weren't searched for. But for their difference, the energies are of the lower of flat and heaped, and a positive binding is a gain.", "known_errors": "This method missed our own marks against measurements. In r²SCAN+rVV10, dimers' binding on metals had a median error of 47% (0.09 eV; always guessing the measured median gives 34%), too strong in 6 of 14, with the right sign in 10 of 11 changes over 0.1 eV. Lone atoms' binding, nearly all on metals, had a median error of 26% (0.53 eV; always guessing the measured median gives 15%), too strong in 21 of 26, with the right sign in 48 of 62 changes over 0.1 eV. Whether the flat cluster of six is the lower gave the observed wetting in 50 of 59 pairs, and wrongly said 'wets' in 9 and 'does not wet' in 0, while guessing that metals alone are wetted gets 50. No nitride, silica or passivated face was among these. A search of twice the effort from another seed, on 25 random pairs of this sort, ended over 0.1 eV lower for 8 of 129 structures and as much higher for 1 (by at most 1.2 eV, or 11% of that one's binding against free atoms). It found 6 forms that the first hadn't, and missed 3. With a denser mesh (and a metal one layer thicker) or a wider sheet, the binding per atom of 12 clusters of four against free atoms moved by at most 0.09 eV (2%). Heaped less flat moved by at most 0.11 eV (10% of its mean size), but for one case whose new search missed the lowest heap, by 2.0 eV.", "energies_eV": {"binding per atom, against lone adatoms": {"r²SCAN+rVV10": 1.58, "RPBE": 1.75, "PBEsol": 2.12}, "binding of the last atom, against a lone adatom": {"r²SCAN+rVV10": 3.16, "RPBE": 3.5, "PBEsol": 4.25}, "energy per atom over the bulk metal": {"r²SCAN+rVV10": 4.42, "RPBE": 4.05, "PBEsol": 4.27}, "binding per atom, against free atoms": {"r²SCAN+rVV10": 3.93, "RPBE": 3.6, "PBEsol": 4.87}}, "agreement_on_the_sign": {"binding per atom, against lone adatoms": "all 3 methods agree"}, "forms_not_found": {"heaped": "The potentials' search gave no heaped structure, so DFT tried none."}, "structures_in_r²SCAN+rVV10": {"surface_cell_ang": [[11.53, 0.0], [5.77, 9.99]], "flat": {"shape": "a line", "raised_atoms": 0, "distances_between_neighbours_ang": [2.13], "each_atom's_nearest_in_the_slab_ang": ["Ag 2.73, Ag 2.82, Ag 2.82", "Ag 2.73, Ag 2.83, Ag 2.83"], "heights_over_the_clean_slab's_highest_atom_but_H_ang": [2.17, 2.18], "largest_move_of_a_slab_atom_but_H_ang": 0.14, "bader_charge_e": 0.41, "atoms'_Hirshfeld_moments_muB": [1.5, -1.5], "moment_of_the_cell_muB": 0.0, "work_function_eV": 4.02, "binding_within_the_cluster_lifted_off_and_frozen_eV": 3.78, "binding_of_that_frozen_cluster_to_the_slab_eV": 4.08, "distance_to_its_periodic_image_ang": 9.7, "atoms_from_its_middle_ang": ["W -0.92 -0.53 -0.01", "W 0.92 0.53 0.01"], "nearest_slab_atoms_ang": ["Ag -2.25 -1.31 -2.26", "Ag 2.26 1.30 -2.26", "Ag -0.75 1.31 -2.14", "Ag 0.76 -1.31 -2.13"]}}, "lone_adatom": {"binding_against_the_free_atom_eV": {"r²SCAN+rVV10": 2.35, "RPBE": 1.85, "PBEsol": 2.74}, "in_r²SCAN+rVV10": {"each_atom's_nearest_in_the_slab_ang": ["Ag 2.75, Ag 2.75, Ag 2.76"], "heights_over_the_clean_slab's_highest_atom_but_H_ang": [2.12], "largest_move_of_a_slab_atom_but_H_ang": 0.07, "bader_charge_e": 0.25, "atoms'_Hirshfeld_moments_muB": [4.4], "moment_of_the_cell_muB": 5.1, "work_function_eV": 4.18}}, "free_atom's_unpaired_electrons": {"r²SCAN+rVV10": 6.0, "RPBE": 6.0, "PBEsol": 6.0}, "bulk_metal_cohesive_energy_eV": {"r²SCAN+rVV10": 8.35, "RPBE": 7.65, "PBEsol": 9.14}, "clean_slab_in_r²SCAN+rVV10": {"work_function_eV": 4.53}, "run_times": ["search for a cluster's structures on the learned potential PET-MAD-S v1.6.0, 2 runs (65 to 66 atoms): 120 to 357 s each on 8 vCPUs (Intel Xeon).", "search for a cluster's structures on the learned potential PET-OMat-S v1.0.0, 2 runs (65 to 66 atoms): 57 to 159 s each on 8 vCPUs (Intel Xeon).", "r²SCAN+rVV10 points of a first look at a cluster (first steps chosen on PET-MAD-S v1.6.0, corrected to them), in the DFT code, 5 runs (65 to 66 atoms): 245 to 816 s each on 8 vCPUs (AMD EPYC, Intel Xeon).", "r²SCAN+rVV10 points of a first look at a cluster (first steps chosen on PET-OMat-S v1.0.0, corrected to them), in the DFT code, 3 runs (65 to 66 atoms): 198 to 424 s each on 8 vCPUs (AMD EPYC, Intel Xeon).", "r²SCAN+rVV10 points that relax a cluster (first steps chosen on PET-MAD-S v1.6.0, corrected to them), in the DFT code, 3 runs (66 atoms): 453 to 1,436 s each on 8 vCPUs (Intel Xeon).", "r²SCAN+rVV10 points that relax a cluster, with the search for lower states (first steps chosen on PET-OMat-S v1.0.0, corrected to them), in the DFT code, 3 runs (65 to 66 atoms): 541 to 1,303 s each on 16 vCPUs (AMD EPYC 9755, Intel Xeon, Intel Xeon 6975P-C).", "RPBE points that relax a cluster, with the search for lower states (first steps chosen on PET-OMat-S v1.0.0, corrected to them), in the DFT code, 2 runs (65 to 66 atoms): 611 to 621 s each on 16 vCPUs (AMD EPYC, Intel Xeon Platinum 8375C).", "PBEsol points that relax a cluster, with the search for lower states (first steps chosen on PET-OMat-S v1.0.0, corrected to them), in the DFT code, 2 runs (65 to 66 atoms): 204 to 819 s each on 16 vCPUs (AMD EPYC, Intel Xeon).", "r²SCAN+rVV10 single points of a cluster lifted off its slab, with the search for lower states, in the DFT code (2 atoms): 168 s on 8 vCPUs (AMD EPYC 9755).", "r²SCAN+rVV10 relaxation of a bulk metal in the DFT code, 2 runs (1 atoms): 8 to 9 s each on 8 vCPUs (AMD EPYC).", "r²SCAN+rVV10 relaxation of a clean slab (64 atoms): 332 s on 16 vCPUs (AMD EPYC).", "test of whether clusters break a slab's bonds, on the learned potential PET-MAD-S v1.6.0 (68 atoms): 129 s on 4 vCPUs (AMD EPYC).", "test of whether clusters break a slab's bonds, on the learned potential PET-OMat-S v1.0.0 (68 atoms): 95 s on 4 vCPUs (AMD EPYC).", "RPBE relaxation of a bulk metal in the DFT code, 2 runs (1 atoms): 7 to 8 s each on 8 vCPUs (AMD EPYC).", "RPBE relaxation of a clean slab, 2 runs (64 atoms): 20 to 197 s each on 16 vCPUs (AMD EPYC).", "PBEsol relaxation of a bulk metal in the DFT code, 2 runs (1 atoms): 8 s each on 8 vCPUs (AMD EPYC).", "PBEsol relaxation of a clean slab, 2 runs (64 atoms): 19 to 202 s each on 16 vCPUs (AMD EPYC).", "r²SCAN+rVV10 single point of a clean slab, with the search for lower states, in the DFT code (64 atoms): 331 s on 16 vCPUs (AMD EPYC).", "r²SCAN+rVV10 states of a free atom in the DFT code (1 atoms): 31 s on 8 vCPUs (AMD EPYC).", "RPBE single point of a clean slab, with the search for lower states, in the DFT code (64 atoms): 211 s on 16 vCPUs (AMD EPYC).", "RPBE states of a free atom in the DFT code (1 atoms): 13 s on 8 vCPUs (AMD EPYC).", "PBEsol single point of a clean slab, with the search for lower states, in the DFT code (64 atoms): 175 s on 16 vCPUs (AMD EPYC).", "PBEsol states of a free atom in the DFT code (1 atoms): 13 s on 8 vCPUs (AMD EPYC)."]}